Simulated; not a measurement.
{"formula": "CrRh3Ga2", "space_group": "P-3m1", "property": "magnetocrystalline anisotropy and orbital moments", "method": {"name": "r²SCAN with spin–orbit coupling, in the projected form, by second variation, summed by tetrahedra", "program": "dft", "known_error": "On 20 ferromagnetic metals in our tests, given their measured structures and orders, it had the measured easy direction for 16 and the anisotropy constant within a factor of two for 10, but another order can reverse its sign. r²SCAN has no unique form for spins that can tilt. On 60 random magnets with small cells, in the DFT code but with smearing, older PAW data and coarser k-meshes, the spin–orbit part in its multicollinear form, which we trust less, differed from the projected form's by a median of 21%, and had the other sign for 6. In the projected form, second variation came within 10% of self-consistent runs for 56 of the 58 of those that had both."}, "notes": ["The anisotropy is for 0 K, and includes the dipolar energy. We haven't tested the orbital moments against measurements.", "An element's sites are numbered as they come in the structure.", "The remaining notes are on the crystal's structure and ground state.", "A non-collinear magnetic order, of which none was calculated, may be lower.", "r²SCAN can give a metal moments that are too large, or that the real one lacks, and can choose the wrong order."], "structure": {"cell": {"a": 4.256, "c": 5.213}, "sites": [["Cr", "1a", 0, 0, 0], ["Rh", "1b", 0, 0, 0.5], ["Rh", "2d", "1/3", "2/3", 0.1774], ["Ga", "2d", "1/3", "2/3", 0.6817]], "relaxed_in": "r²SCAN", "starting_structure": "a guess, made by putting other elements into another crystal's structure, and relaxing or resizing it with learned potentials"}, "values": {"anisotropy_constant_MJ_per_m3": 0.75, "anisotropy_energy_meV_per_magnetic_atom": 0.38, "easy_axis": "[123]", "hard_axis": "[0.50 1 −0.33]", "direction_is_clear_of_the_k_point_error": true, "orbital_moments_μB": {"spins along [123]": {"Cr": 0.012, "Rh1": 0.01}, "spins along a": {"Cr": 0.014, "Rh1": 0.011}}}, "ground_state": {"method": "r²SCAN", "program": "dft", "energy_above_hull_meV_per_atom": 0, "magnetic_order": "antiferromagnetic"}, "notes_on_the_results": {"notes": ["In the calculated order, spins are opposed in 2/3 of the Cr–Cr pairs at 4.26 Å and in none at 5.21 Å. The real crystal's pattern can be another.", "Spin–orbit coupling is added to the collinear state by second variation. In r²SCAN the spin moments within atomic spheres are Cr ±3.08, Rh1 ±0.04 μB.", "The easiest direction is [123]. Spins along a cost 0.382 meV per magnetic atom more, and along [0.50 1 −0.33], the hardest, 0.744. The barrier between the first two is K = 0.75 MJ/m³, to within about 0.19 from the k-points and how they are summed. The order has less symmetry than the crystal, and this is for the domain whose spins are reversed by the shortest step along [110] and kept by that along a.", "In meV per magnetic atom, the energy along a less that along [123] is made of +0.165 from spin–orbit coupling in second variation with smearing, +0.189 from removing the smearing and +0.028 from the dipolar fields between the atoms (without a sample's shape). Half the change in each element's spin–orbit energy is Cr +0.037, Rh +0.082, Ga +0.007. That splits what two elements cause together equally between them, and would add up to the first part if second order were exact. The shares leave out what removing the smearing adds, so they are at best a rough guide to which element causes the anisotropy.", "Orbital moments are means over a site's atoms, projected on orthogonalised (Löwdin) atomic orbitals, in second variation, and positive where parallel to the atom's spin.", "The dipolar part is summed over the spin density of the run without spin–orbit coupling. It leaves out each atom's field on itself, taking an atom to be all the points that lie nearest to it.", "In its projected form, r²SCAN sees the spin density only along the direction that is being tested, so a tilt of the spins away from that direction has no exchange field.", "The finest k-mesh has 3,402 points. The directions' energies are summed on it by tetrahedra, which have no smearing but converge more slowly with the k-mesh. The density, the spin and orbital moments and the elements' shares have a Gaussian smearing of 0.1 eV. The PAW data and the cutoff, of 528 eV, are the defaults of the DFT code."]}, "run_times": {"this_property": ["r²SCAN single point (24 atoms, 126 k-points, spin-polarised): 30 s on 16 vCPUs (Intel Xeon).", "NumPy and SciPy, dipolar sum over the spin density: 8 s on 16 vCPUs (Intel Xeon).", "r²SCAN single point with force-theorem magnetic anisotropy, continued from the converged state, 2 runs (24 atoms, 126 k-points, spin-polarised): 8.7 min (1,008-point k-mesh for the non-self-consistent bands) and 24 min (3,402-point k-mesh for the non-self-consistent bands) on 16 vCPUs (Intel Xeon).", "Together these used 8.8 vCPU-hours."]}}